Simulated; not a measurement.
{"material": "I4/mmm Pt₂Si(101) on P2₁/m ZrSe₃(001)", "family": "metals on semiconductors and insulators", "design": {"substrate": "ZrSe3", "film": "Pt2Si", "fit": 1}, "method": "One abrupt interface between two stoichiometric slabs in vacuum, at 0 K, with the film strained to the substrate. Indices are on the axes of each space group's standard setting. Each crystal was relaxed beforehand in r²SCAN+rVV10 in VASP. The learned potential PET-MAD ranked its faces and endings, and with D3 chose the arrangement, and but for magnetic metals and some other magnets set the film's thinning and inner displacements and each slab's far face, which DFT holds as they are. r²SCAN+rVV10 in our DFT code (PAW, 480 eV, dipole correction) relaxed up to 6 Å on each side of the interface, and the same atoms of each slab alone, for up to three pairs of endings. The values are those of the pair with the highest work of separation less the cost of its two cuts, which is the potential's less what the bare slabs gain in DFT. Band edges are those of the unstrained bulk crystals in HSE06, plus any spin–orbit shift from r²SCAN in VASP, lined up by the atoms' potentials in each slab's middle, and followed to the interface along any field there.", "check_against_measurements": {"summary": "The barriers were compared with published measurements on 249 pairs, whatever face was measured and with a pair's two barriers related by its measured gap, and were 0.45 eV off for electrons and 0.53 for holes (root mean square), with the largest misses on wide gaps. Their differences between two substrates under one metal beat predicting none, though for electrons only narrowly without the gaps of over 5 eV, but those between two metals on one substrate didn't: they were 0.44 eV off against 0.38, though 70% of those measured at 0.2 eV or more had the right sign. The works were compared with those of 62 pairs, mostly from liquid drops on ceramics or glass and then raised by 28% (the median by which the solid metals' calculated surface energies exceed their liquids' measured surface tensions), and were 0.76 J/m² too high on average, most of all on nitrides, SiC and diamond, and their differences were worse than predicting none (1.04 against 0.54 J/m²). The dipole is unchecked. Where two metals' barriers were calculated to differ by 0.65 eV or more, the measured difference was typically a third of that, so a ranking of metals is the calculation's, and may not hold in real contacts. The 25 electron barriers that were calculated at 0.6 eV or less, with 1.5 eV or more for holes, were 0.5 eV too low on average. About a fifth of the library was added after this comparison: most of its magnets, ordered alloys and semimetals, every crystal of over 24 atoms, and those with Pr, Nd or a noble gas. Eleven electron barriers with those metals, seven of them Cr's, were then 0.77 eV off, or 0.43 without Cr on BN, which was 2.2 eV too low. Three more were stopped unfinished.", "properties": {"electron barrier": {"bar": "missed, with an error in a change of substrate of 0.63 eV, against a bar of 0.40 and 1.31 for predicting no change", "least_change_taken_as_resolved": "0.65 eV"}, "hole barrier": {"bar": "missed, with an error in a change of substrate of 0.80 eV, against a bar of 0.40 and 1.71 for predicting no change", "least_change_taken_as_resolved": "0.8 eV"}}, "failed": {"a barrier's change between two metals on one substrate": "an error of 0.44 eV, against a bar of 0.40 and 0.38 for predicting no change", "work of separation": "an error in a change of 1.04 J/m², against a bar of 0.45 and 0.54 for predicting no change"}}, "known_limit": "Against measurements of liquid metals on crystals with a gap, this method's works of separation did worse than predicting no change. They are those of ideal, clean faces, and can be many times the measured ones, above all on diamond, SiC and nitrides.", "warnings": ["Nothing tests how far the two crystals would react in time, or whether this interface could be grown. Other faces, endings or oxygen contents can give very different values."], "caution": "Some of these results are doubtful; see the notes after them.", "substrate": {"formula": "ZrSe3", "space_group": "P2_1/m", "lattice_lengths_A": [5.418, 3.761, 9.544], "face": "(001)", "cells_in_the_ending": 1, "outer_planes_before_relaxing": "Se₂, Zr at 1.7 Å, Se at 2.6 Å", "on_the_relaxed_bare_face": "each element's outermost atom lies at a depth of 0.0 Å for Se and 1.6 Å for Zr", "hse06_gap_eV": 0.95, "r2scan_rvv10_gap_without_spin_orbit_coupling_eV": 0.56, "spin_orbit_coupling_included": true, "bare_ionisation_energy_eV": 5.7, "bare_electron_affinity_eV": 4.75}, "film": {"formula": "Pt2Si", "space_group": "I4/mmm", "lattice_lengths_A": [3.938, 3.938, 5.954], "face": "(101)", "cells_in_the_ending": 1, "outer_planes_before_relaxing": "Pt, Si at 0.8 Å, Pt at 1.6 Å", "on_the_relaxed_bare_face": "each element's outermost atom lies at a depth of 0.0 Å for Pt and 0.6 Å for Si", "note": "The lattice lengths are the unstrained crystal's, and the bare levels the strained film's.", "bare_work_function_eV": 4.99}, "fit": "6 cells of Pt₂Si(101) on 4 of ZrSe₃(001), with [010] along [010], in 81.5 Å² and 168 atoms; the film is strained by +1.2% and −4.5% in the plane and +2.5% along its normal", "values": {"electron_barrier_eV": 0.31, "hole_barrier_eV": 0.64, "work_of_separation_J_per_m2": 0.94, "shortest_distance_across_A": 2.59, "interface_dipole_eV": -0.08}, "standard_errors": {"electron_barrier_eV": 0.2, "hole_barrier_eV": 0.2, "interface_dipole_eV": 0.2}, "definitions": {"electron_barrier_eV": "The substrate's conduction edge less the Fermi level.", "hole_barrier_eV": "The Fermi level less the substrate's valence edge.", "work_of_separation_J_per_m2": "The energy to part the interface into two relaxed slabs, with the film still strained.", "shortest_distance_across_A": "The shortest distance between an atom of the substrate and one of the film.", "interface_dipole_eV": "How far joining raises the film's levels against the substrate's, from where a common vacuum level puts them.", "standard_errors": "Rough allowances for tied endings, a field in a slab, charge in r²SCAN's bands or a semimetal's gap on the k-mesh. They aren't statistical, and leave out the method's own error."}, "search": ["the learned potential PET-MAD, with D3's dispersion, relaxed 32 placings, and has a work of separation of 1.10 J/m² for this one", "ZrSe₃ ends, before relaxing and in one cell of its face, in Se₂, Zr at 1.7 Å, Se at 2.6 Å", "Pt₂Si ends, before relaxing and in one cell of its face, in Pt, Si at 0.8 Å, Pt at 1.6 Å"], "other_endings": [], "bonding": "shortest distance across 2.59 Å (Pt–Se, the film's atom first); contacts within 1.17 times their covalent radii and 0.7 Å of both atoms' shortest: Pt–Se 9.8 per nm² at 2.59–2.88 Å", "structure": {"cell_A": [[3.761, 0.0, 0.0], [0.0, 21.671, 0.0], [0.0, 0.0, 53.76]], "symbols": "Se Se Zr Se Se Zr Se Se Se Se Zr Se Se Zr Se Se Se Se Zr Se Se Zr Se Se Se Se Zr Se Se Zr Se Se Se Se Zr Se Se Zr Se Se Se Se Zr Se Se Zr Se Se Se Se Zr Se Se Zr Se Se Se Se Zr Se Se Zr Se Se Se Se Zr Se Se Zr Se Se Se Se Zr Se Se Zr Se Se Se Se Zr Se Se Zr Se Se Se Se Zr Se Se Zr Se Se Pt Si Pt Pt Si Pt Pt Si Pt Pt Si Pt Pt Si Pt Pt Si Pt Pt Si Pt Pt Si Pt Pt Si Pt Pt Si Pt Pt Si Pt Pt Si Pt Pt Si Pt Pt Si Pt Pt Si Pt Pt Si Pt Pt Si Pt Pt Si Pt Pt Si Pt Pt Si Pt Pt Si Pt Pt Si Pt Pt Si Pt Pt Si Pt", "substrate_atoms": 96, "positions_from_the_learned_potential_A": [[0.94, 5.23, 7.41], [0.93, 2.16, 7.44], [2.82, 0.98, 9.06], [2.82, 3.69, 10.05], [0.94, 0.98, 11.04], [0.94, 3.69, 12.03], [2.82, 2.49, 13.63], [2.82, 4.84, 13.69], [0.94, 1.06, 16.87], [0.94, 3.41, 16.93], [2.82, 2.21, 18.53], [2.82, 4.92, 19.5], [0.94, 2.21, 20.52], [0.94, 4.92, 21.49], [2.82, 3.72, 23.1], [2.82, 0.66, 23.15], [0.94, 2.29, 26.33], [0.94, 4.64, 26.39], [2.82, 3.45, 27.99], [2.93, 0.74, 29.01], [0.96, 3.45, 29.97], [1.11, 0.74, 31.02], [2.7, 4.88, 32.56], [3.09, 2.12, 32.54], [0.94, 10.65, 7.41], [0.93, 7.57, 7.44], [2.82, 6.4, 9.06], [2.82, 9.11, 10.05], [0.94, 6.4, 11.04], [0.94, 9.11, 12.03], [2.82, 7.91, 13.63], [2.82, 10.26, 13.69], [0.94, 6.47, 16.87], [0.94, 8.83, 16.93], [2.82, 7.63, 18.53], [2.82, 10.34, 19.5], [0.94, 7.63, 20.52], [0.94, 10.34, 21.49], [2.82, 9.14, 23.1], [2.82, 6.08, 23.15], [0.94, 7.71, 26.33], [0.94, 10.06, 26.39], [2.82, 8.86, 27.99], [2.8, 6.16, 29.0], [0.92, 8.86, 29.97], [0.92, 6.18, 30.97], [2.64, 10.19, 32.49], [2.89, 7.48, 32.56], [0.94, 16.07, 7.41], [0.93, 12.99, 7.44], [2.82, 11.81, 9.06], [2.82, 14.52, 10.05], [0.94, 11.81, 11.04], [0.94, 14.52, 12.03], [2.82, 13.33, 13.63], [2.82, 15.68, 13.69], [0.94, 11.89, 16.87], [0.94, 14.25, 16.93], [2.82, 13.05, 18.53], [2.82, 15.76, 19.5], [0.94, 13.04, 20.52], [0.94, 15.76, 21.49], [2.82, 14.56, 23.1], [2.82, 11.5, 23.15], [0.94, 13.13, 26.33], [0.94, 15.48, 26.39], [2.82, 14.28, 27.99], [2.71, 11.58, 29.01], [0.92, 14.29, 29.98], [0.78, 11.57, 31.02], [2.95, 15.72, 32.56], [2.55, 12.94, 32.54], [0.94, 21.49, 7.41], [0.93, 18.41, 7.44], [2.82, 17.23, 9.06], [2.82, 19.94, 10.05], [0.94, 17.23, 11.04], [0.94, 19.94, 12.03], [2.82, 18.74, 13.63], [2.82, 21.1, 13.69], [0.94, 17.31, 16.87], [0.94, 19.66, 16.93], [2.82, 18.46, 18.53], [2.82, 21.18, 19.5], [0.94, 18.46, 20.52], [0.94, 21.18, 21.49], [2.82, 19.98, 23.1], [2.82, 16.91, 23.15], [0.94, 18.54, 26.33], [0.94, 20.9, 26.39], [2.82, 19.7, 27.99], [2.84, 16.99, 29.0], [0.97, 19.69, 29.97], [0.97, 17.01, 30.97], [3.01, 21.03, 32.49], [2.76, 18.31, 32.56], [1.88, 21.57, 46.35], [0.0, 20.32, 45.76], [0.01, 1.1, 44.79], [0.01, 20.39, 43.21], [0.01, 1.06, 42.34], [1.89, 21.46, 41.49], [0.01, 0.94, 39.85], [1.88, 21.34, 38.98], [3.75, 20.08, 38.12], [1.85, 21.28, 36.43], [3.76, 20.01, 35.62], [3.71, 0.72, 34.61], [1.88, 14.35, 46.35], [0.0, 13.1, 45.76], [0.01, 15.55, 44.79], [0.01, 13.17, 43.21], [0.01, 15.5, 42.34], [1.89, 14.23, 41.49], [0.01, 15.39, 39.85], [1.89, 14.1, 38.99], [0.0, 12.8, 38.12], [1.89, 13.98, 36.5], [0.04, 12.77, 35.59], [0.02, 15.19, 34.91], [0.0, 17.96, 46.35], [1.89, 16.71, 45.76], [1.89, 19.16, 44.79], [1.89, 16.78, 43.21], [1.89, 19.12, 42.34], [0.01, 17.84, 41.49], [1.89, 19.0, 39.85], [0.01, 17.72, 39.01], [1.9, 16.43, 38.17], [0.02, 17.65, 36.58], [1.89, 16.4, 35.7], [1.88, 18.73, 34.92], [1.88, 7.12, 46.35], [0.0, 5.87, 45.76], [0.01, 8.32, 44.79], [0.01, 5.95, 43.21], [0.01, 8.28, 42.34], [1.89, 7.01, 41.49], [0.01, 8.16, 39.85], [1.88, 6.89, 39.01], [3.76, 5.6, 38.16], [1.87, 6.81, 36.58], [0.0, 5.56, 35.69], [0.01, 7.9, 34.91], [0.0, 10.74, 46.35], [1.89, 9.49, 45.76], [1.89, 11.93, 44.79], [1.89, 9.56, 43.21], [1.89, 11.89, 42.34], [0.01, 10.62, 41.49], [1.89, 11.77, 39.85], [0.02, 10.51, 38.98], [1.91, 9.25, 38.12], [0.04, 10.44, 36.43], [1.89, 9.18, 35.62], [1.93, 11.56, 34.62], [0.0, 3.51, 46.35], [1.89, 2.26, 45.76], [1.89, 4.71, 44.79], [1.89, 2.33, 43.21], [1.89, 4.67, 42.34], [0.01, 3.4, 41.49], [1.89, 4.55, 39.85], [0.01, 3.26, 38.99], [1.89, 1.97, 38.12], [0.0, 3.14, 36.49], [1.84, 1.94, 35.6], [1.87, 4.35, 34.91]], "relaxed_positions_A": [[0.94, 5.23, 7.41], [0.93, 2.16, 7.44], [2.82, 0.98, 9.06], [2.82, 3.69, 10.05], [0.94, 0.98, 11.04], [0.94, 3.69, 12.03], [2.82, 2.49, 13.63], [2.82, 4.84, 13.69], [0.94, 1.06, 16.87], [0.94, 3.41, 16.93], [2.82, 2.21, 18.53], [2.82, 4.92, 19.5], [0.94, 2.21, 20.52], [0.94, 4.92, 21.49], [2.82, 3.72, 23.1], [2.82, 0.66, 23.15], [0.94, 2.29, 26.33], [0.94, 4.64, 26.39], [2.82, 3.45, 27.99], [2.89, 0.74, 28.97], [0.96, 3.45, 29.98], [1.06, 0.72, 30.97], [2.71, 4.83, 32.6], [2.99, 2.04, 32.53], [0.94, 10.65, 7.41], [0.93, 7.57, 7.44], [2.82, 6.4, 9.06], [2.82, 9.11, 10.05], [0.94, 6.4, 11.04], [0.94, 9.11, 12.03], [2.82, 7.91, 13.63], [2.82, 10.26, 13.69], [0.94, 6.47, 16.87], [0.94, 8.83, 16.93], [2.82, 7.63, 18.53], [2.82, 10.34, 19.5], [0.94, 7.63, 20.52], [0.94, 10.34, 21.49], [2.82, 9.14, 23.1], [2.82, 6.08, 23.15], [0.94, 7.71, 26.33], [0.94, 10.06, 26.39], [2.82, 8.86, 27.99], [2.82, 6.15, 29.01], [0.93, 8.85, 29.96], [0.93, 6.16, 31.01], [2.73, 10.21, 32.46], [2.92, 7.49, 32.59], [0.94, 16.07, 7.41], [0.93, 12.99, 7.44], [2.82, 11.81, 9.06], [2.82, 14.52, 10.05], [0.94, 11.81, 11.04], [0.94, 14.52, 12.03], [2.82, 13.33, 13.63], [2.82, 15.68, 13.69], [0.94, 11.89, 16.87], [0.94, 14.25, 16.93], [2.82, 13.05, 18.53], [2.82, 15.76, 19.5], [0.94, 13.04, 20.52], [0.94, 15.76, 21.49], [2.82, 14.56, 23.1], [2.82, 11.5, 23.15], [0.94, 13.13, 26.33], [0.94, 15.48, 26.39], [2.82, 14.28, 27.99], [2.75, 11.57, 28.97], [0.92, 14.28, 29.98], [0.82, 11.55, 30.97], [2.94, 15.69, 32.6], [2.64, 12.87, 32.53], [0.94, 21.49, 7.41], [0.93, 18.41, 7.44], [2.82, 17.23, 9.06], [2.82, 19.94, 10.05], [0.94, 17.23, 11.04], [0.94, 19.94, 12.03], [2.82, 18.74, 13.63], [2.82, 21.1, 13.69], [0.94, 17.31, 16.87], [0.94, 19.66, 16.93], [2.82, 18.46, 18.53], [2.82, 21.18, 19.5], [0.94, 18.46, 20.52], [0.94, 21.18, 21.49], [2.82, 19.98, 23.1], [2.82, 16.91, 23.15], [0.94, 18.54, 26.33], [0.94, 20.9, 26.39], [2.82, 19.7, 27.99], [2.82, 16.99, 29.01], [0.95, 19.68, 29.96], [0.95, 16.99, 31.0], [2.92, 21.06, 32.45], [2.72, 18.3, 32.59], [1.88, 21.56, 46.46], [0.0, 20.31, 45.88], [0.0, 1.09, 44.91], [0.0, 20.38, 43.32], [0.0, 1.05, 42.45], [1.88, 21.44, 41.61], [0.0, 0.93, 39.96], [1.88, 21.35, 39.09], [3.75, 20.11, 38.25], [1.85, 21.33, 36.57], [3.76, 20.11, 35.71], [3.73, 0.81, 34.82], [1.88, 14.34, 46.46], [0.0, 13.09, 45.88], [0.0, 15.53, 44.91], [0.0, 13.16, 43.32], [0.0, 15.49, 42.45], [1.88, 14.22, 41.61], [0.0, 15.38, 39.96], [1.88, 14.11, 39.1], [-0.0, 12.84, 38.24], [1.88, 14.05, 36.63], [0.03, 12.85, 35.69], [0.0, 15.26, 35.03], [0.0, 17.95, 46.46], [1.88, 16.7, 45.88], [1.88, 19.15, 44.91], [1.88, 16.77, 43.32], [1.88, 19.11, 42.45], [0.0, 17.83, 41.61], [1.88, 18.99, 39.96], [0.01, 17.73, 39.12], [1.89, 16.47, 38.28], [0.01, 17.71, 36.67], [1.88, 16.47, 35.78], [1.89, 18.85, 35.03], [1.88, 7.11, 46.46], [0.0, 5.86, 45.88], [0.0, 8.31, 44.91], [0.0, 5.94, 43.32], [0.0, 8.27, 42.45], [1.88, 7.0, 41.61], [0.0, 8.15, 39.96], [1.88, 6.89, 39.12], [3.76, 5.63, 38.28], [1.87, 6.87, 36.68], [0.01, 5.64, 35.77], [0.0, 8.01, 35.03], [0.0, 10.72, 46.46], [1.88, 9.48, 45.88], [1.88, 11.92, 44.91], [1.88, 9.55, 43.32], [1.88, 11.88, 42.45], [0.0, 10.61, 41.61], [1.88, 11.76, 39.96], [0.01, 10.52, 39.09], [1.9, 9.27, 38.25], [0.03, 10.49, 36.56], [1.89, 9.27, 35.71], [1.92, 11.64, 34.81], [0.0, 3.5, 46.46], [1.88, 2.25, 45.88], [1.88, 4.7, 44.91], [1.88, 2.32, 43.32], [1.88, 4.66, 42.45], [0.0, 3.39, 41.61], [1.88, 4.54, 39.96], [0.01, 3.28, 39.1], [1.89, 2.01, 38.24], [0.01, 3.22, 36.63], [1.86, 2.02, 35.69], [1.89, 4.43, 35.03]], "largest_force_eV_per_A": 0.017}, "notes_on_the_results": {"warnings": ["The Fermi level has reached r²SCAN's own conduction band, whose carriers hold it back, so the barriers are less sure. The edges are read just behind the relaxed atoms."]}, "run_times": ["structure search with the learned potential PET-MAD and D3 (168 atoms): 221 s on 16 vCPUs (AMD EPYC).", "r²SCAN+rVV10 potentials and edges of a bulk crystal in our DFT code (8 atoms): 10 s on 16 vCPUs (AMD EPYC).", "HSE06 band edges of a bulk crystal in our DFT code (8 atoms): 9 s on 16 vCPUs (AMD EPYC).", "r²SCAN+rVV10 relaxation of a slab in our DFT code, 3 runs (72 to 168 atoms): 76 to 2,251 s each on 16 vCPUs (AMD EPYC).", "r²SCAN+rVV10 single point of a slab in our DFT code (168 atoms): 310 s on 60 vCPUs (Intel Xeon).", "r²SCAN+rVV10 single point of a slab in our DFT code, 2 runs (72 to 96 atoms): 101 to 198 s each on 16 vCPUs (AMD EPYC)."]}